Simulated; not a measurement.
{"formula": "LaTe2O5Br", "space_group": "I4/mmm", "property": "Bader charges", "method": {"name": "r²SCAN+rVV10, with Bader's analysis of the density", "program": "our DFT code", "known_error": "In our tests on over 100 crystals, our DFT code's and VASP's mean charges of an element differed by 0.01 e in the median, and by about 0.3 e at most, in perchlorates, where our DFT code's match a calculation with all the electrons."}, "notes": ["Sites are numbered by element in the order of the structure's list, and are given only where an element's atoms differ by 0.05 e or more.", "A Bader charge is not an oxidation state: in a salt it's usually smaller, and in an alloy it also counts how the atoms share the space.", "Our own script averages the atoms' charges, and gives any maximum of the density on a bond between two like atoms of a non-metal or metalloid to those atoms.", "The values leave out spin–orbit coupling.", "The remaining notes are on the crystal's structure and ground state.", "The gap in r²SCAN+rVV10 is typically 20 to 30% too narrow, by our tests.", "With spin–orbit coupling a gap in r²SCAN+rVV10 is usually too narrow, so it needn't be nearer the real one than the gap without."], "structure": {"cell": {"a": 5.41, "c": 18.798}, "sites": [["La", "4d", 0, 0.5, 0.25], ["Te", "4e", 0, 0, 0.1039], ["Te", "4e", 0, 0, 0.3738], ["Br", "4c", 0, 0.5, 0], ["O", "4e", 0, 0, 0.2711], ["O", "16m", 0.2328, 0.2328, 0.1549]], "relaxed_in": "r²SCAN+rVV10", "starting_structure": "a guess, made by putting other elements into another crystal's structure, and relaxing or resizing it with learned potentials"}, "values": {"mean_charges_e": {"La": 2.22, "Te": 2.37, "Br": -0.66, "O": -1.26}, "charges_of_unlike_sites_e": {"Te1": 2.33, "Te2": 2.41}, "mean_basin_volumes_Å3": {"La": 16.7, "Te": 16.1, "Br": 30.9, "O": 11.5}}, "ground_state": {"method": "r²SCAN+rVV10", "program": "our DFT code", "energy_above_hull_meV_per_atom": 0, "magnetic_order": "none"}, "run_times": {"this_property": ["Our DFT code, r²SCAN+rVV10 single point with Bader charges (18 atoms, 147 k-points): 25 s on 4 vCPUs (Intel Xeon)."]}}